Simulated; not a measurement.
{"material": "amorphous La₅₁Si₄₁Ti₈ oxynitride with 27% N", "family": "silicate, aluminate and oxynitride glasses", "design": {"Al": 0, "Mg": 0, "Sr": 0, "La": 51, "Y": 0, "Sc": 0, "Ta": 0, "Ti": 8, "nitrogen": 27}, "nominal_atomic_percent": {"La": 20.1, "Si": 16.16, "Ti": 3.15, "O": 44.23, "N": 16.36}, "method": "One small cell of this glass, which a learned potential quenched from the melt. r²SCAN in the DFT code relaxed the atoms without spin, in a cell whose volume the potential had set, and HSE06 was run on the result. A gap lies between a cell's highest filled and lowest empty levels at Γ, so tail and defect states count. The formation energy is from the elements' crystals and O₂ and N₂ molecules, with no correction. The quench is many orders of magnitude faster than any real melt's, and the glass has no hydrogen or pores, so a deposited film may be denser or lighter. This composition may crystallise, unmix or lose nitrogen when it is really melted.", "check_against_measurements": "None of these values has been checked against measurements.", "atoms_in_the_cell": {"La": 17, "N": 13, "O": 36, "Si": 13, "Ti": 2}, "shows_crystalline_order": false, "formation_energy_ev_per_atom": -2.838, "r2scan_gap_ev": 3.101, "hse06_gap_ev": 4.138, "relaxation": {"converged": true, "steps": 9, "energy_change_ev": -0.24, "largest_force_left_ev_per_angstrom": 0.051}, "structure_from_the_learned_potential": {"cubic_cell_side_angstrom": 10.639, "positions_angstrom": {"La": [[4.225, 1.637, 7.972], [2.337, 1.803, 4.209], [10.48, 9.372, 4.622], [8.049, 0.794, 6.908], [0.675, 3.775, 6.806], [6.796, 1.965, 0.228], [3.239, 6.517, 3.298], [5.411, 10.018, 4.13], [9.872, 7.714, 7.857], [9.318, 3.015, 3.533], [7.114, 4.361, 7.532], [1.23, 4.198, 0.868], [6.018, 7.993, 7.616], [0.603, 0.648, 0.318], [10.272, 7.61, 1.16], [3.701, 8.888, 10.435], [4.732, 5.402, 10.34]], "N": [[7.91, 6.454, 1.097], [6.307, 6.851, 4.061], [5.075, 2.205, 3.427], [9.164, 7.365, 4.197], [6.879, 6.078, 9.106], [8.327, 3.908, 10.134], [9.008, 1.16, 9.521], [4.42, 3.002, 0.75], [5.591, 4.16, 5.346], [5.187, 4.999, 2.573], [2.954, 0.753, 1.846], [1.638, 9.107, 1.033], [3.375, 5.89, 5.868]], "O": [[1.03, 6.023, 7.72], [2.762, 0.413, 6.282], [7.009, 9.097, 2.567], [9.608, 9.76, 2.212], [1.057, 7.218, 3.964], [1.725, 10.162, 3.728], [2.676, 5.965, 0.855], [4.302, 8.832, 5.816], [1.929, 8.542, 6.961], [9.146, 3.044, 7.614], [3.776, 8.881, 2.755], [4.904, 0.476, 10.54], [0.322, 3.102, 9.474], [4.634, 4.306, 7.853], [7.759, 6.751, 6.471], [7.803, 1.083, 2.372], [9.762, 9.779, 6.703], [0.24, 2.148, 5.101], [5.236, 7.472, 0.792], [3.054, 3.174, 6.199], [7.206, 9.034, 5.421], [10.514, 5.471, 2.474], [2.61, 1.517, 9.917], [2.834, 3.8, 2.859], [4.049, 9.792, 8.17], [7.662, 10.085, 0.367], [6.462, 2.103, 8.431], [5.499, 1.223, 5.881], [7.685, 4.524, 3.7], [9.906, 9.24, 9.83], [10.407, 4.973, 5.047], [0.218, 2.346, 1.814], [9.634, 6.356, 9.785], [7.571, 2.251, 5.067], [3.836, 7.078, 8.695], [7.611, 9.545, 8.486]], "Si": [[7.664, 7.481, 4.966], [3.711, 1.442, 0.516], [5.945, 2.465, 4.854], [8.155, 5.678, 10.211], [6.227, 5.121, 3.926], [4.121, 4.437, 6.275], [8.067, 10.19, 1.965], [4.426, 3.462, 2.432], [2.484, 9.827, 2.324], [3.197, 9.589, 6.758], [8.579, 10.17, 9.651], [9.36, 2.837, 9.274], [10.385, 6.194, 3.981]], "Ti": [[2.617, 6.792, 7.3], [6.587, 7.226, 2.021]]}}, "structure_relaxed_by_dft": {"cubic_cell_side_angstrom": 10.639, "positions_angstrom": {"La": [[4.205, 1.623, 7.946], [2.3, 1.82, 4.121], [10.504, 9.376, 4.578], [8.071, 0.804, 6.894], [0.696, 3.773, 6.796], [6.792, 1.947, 0.22], [3.259, 6.503, 3.255], [5.385, 9.97, 4.165], [9.853, 7.763, 7.814], [9.316, 3.024, 3.562], [7.107, 4.329, 7.517], [1.27, 4.184, 0.959], [5.995, 7.972, 7.67], [0.607, 0.681, 0.369], [10.342, 7.593, 1.11], [3.734, 8.871, 10.464], [4.68, 5.391, 10.271]], "N": [[7.888, 6.444, 1.101], [6.311, 6.87, 4.113], [5.126, 2.224, 3.395], [9.182, 7.37, 4.29], [6.831, 6.087, 9.101], [8.241, 3.914, 10.097], [8.989, 1.171, 9.565], [4.411, 3.047, 0.747], [5.578, 4.146, 5.349], [5.285, 5.041, 2.55], [2.955, 0.753, 1.806], [1.652, 9.115, 1.013], [3.315, 5.851, 5.87]], "O": [[1.027, 6.035, 7.731], [2.757, 0.401, 6.235], [6.991, 9.089, 2.568], [9.595, 9.694, 2.173], [1.055, 7.204, 3.897], [1.829, 10.117, 3.738], [2.655, 6.027, 0.901], [4.277, 8.785, 5.875], [1.866, 8.544, 6.911], [9.175, 3.044, 7.641], [3.835, 8.87, 2.635], [4.878, 0.543, 10.478], [0.277, 3.126, 9.596], [4.608, 4.286, 7.856], [7.737, 6.773, 6.521], [7.87, 1.061, 2.321], [9.769, 9.775, 6.665], [0.205, 2.15, 5.138], [5.279, 7.419, 0.729], [3.047, 3.144, 6.18], [7.213, 9.064, 5.437], [10.462, 5.432, 2.496], [2.575, 1.62, 9.928], [2.917, 3.867, 2.904], [3.941, 9.799, 8.191], [7.639, 10.046, 0.348], [6.445, 2.093, 8.387], [5.487, 1.202, 5.852], [7.733, 4.583, 3.816], [9.915, 9.244, 9.821], [10.446, 4.982, 5.071], [0.404, 2.317, 2.015], [9.607, 6.348, 9.778], [7.574, 2.226, 5.065], [3.796, 7.059, 8.673], [7.65, 9.539, 8.468]], "Si": [[7.655, 7.496, 5.008], [3.696, 1.495, 0.495], [5.948, 2.449, 4.847], [8.12, 5.683, 10.189], [6.255, 5.152, 3.97], [4.098, 4.418, 6.274], [8.062, 10.151, 1.944], [4.493, 3.501, 2.425], [2.521, 9.824, 2.297], [3.15, 9.584, 6.753], [8.583, 10.164, 9.66], [9.345, 2.855, 9.297], [10.38, 6.191, 3.988]], "Ti": [[2.579, 6.808, 7.26], [6.566, 7.182, 2.011]]}}, "run_times": ["a learned potential's quench at 7 K/ps in LAMMPS, 4 melts to a run, 4 runs (398 to 401 atoms): 3,267 to 4,232 s each on 4 vCPUs (AMD EPYC).", "a learned potential's quench of 6 small cells in LAMMPS (81 atoms): 221 s on 4 vCPUs (AMD EPYC).", "r²SCAN relaxation, 6 runs (79 to 81 atoms): 62 to 182 s each on 16 vCPUs (Intel Xeon).", "r²SCAN single point, 6 runs (79 to 81 atoms): 11 to 21 s each on 16 vCPUs (Intel Xeon).", "HSE06 single point, 6 runs (79 to 81 atoms): 24 to 40 s each on 16 vCPUs (AMD EPYC, Intel Xeon)."]}